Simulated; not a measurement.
{"reaction": "TaF5 + Zn(C2H5)2 → Ta(C2H5)F4 + Zn(C2H5)F", "what": "Exchange of ligands in the gas: F on Ta changes places with C2H5 on the Zn of Zn(C2H5)2.", "about": "One reaction of two uncharged molecules in the gas. The first is a precursor for atomic layer or chemical vapour deposition, a fragment of one or the product of its earlier exchanges, and the other a co-reactant, etchant, by-product or radical that it may meet. Such reactions run where doses overlap, and are only analogues of those on a surface. The reaction was listed by rule, so the same pair may react faster in another way, and its molecules may never have been made. Each is taken as a monomer, though some, such as BH3 and many of Al's, dimerise. Formulas show which atoms are joined, and no multiple bonds.", "method": {"program": "PySCF 2.15.1, in Gaussian basis sets with density fitting. Elements beyond Kr have scalar-relativistic core potentials, and lighter ones no relativity.", "search": "The learned potential OrbMol-v2 searched each molecule's shapes, conformers and spins. It sought the path from random guesses with the bonds half made, and by drawing the free molecules together, and followed each saddle down on both sides. Isomers of one complex are taken to interconvert freely.", "structures": "The lowest few forms of each molecule and the lowest path's saddles were relaxed in ωB97X-D3(BJ), in def2-TZVP with def2-SVP on C and H. So were that path's intermediates, and the reactants' complex and the deepest one where the potential binds them by over 34 kJ/mol, in one whole spin. That functional also gave the harmonic vibrations (by finite differences), the dipoles, the Mayer bond orders and the Hirshfeld charges, whose free atoms are spherical, spin-restricted Hartree–Fock ones.", "energies": "Single points on those structures in def2-TZVPD, with no counterpoise correction. ωB97M-V is the main method, and each molecule has the spin that is lowest in it. Open shells are unrestricted, and so is a singlet saddle, pair's complex or molecule with a partly filled d shell, where ωB97X-D3(BJ) finds that lower. Those states were tested for stability only in that functional, from which the others start. The d⁰ molecules of Cr, Ru and Os were tested too, unless a doubt says otherwise, but are taken as open shells only where all four functionals prefer that by 8 kJ/mol or more, since exact exchange favours it. Other singlet molecules are restricted and untested. r²SCAN has no exact exchange, and usually puts barriers too low. Spin–orbit coupling is left out, but for the levels of free O, OH and halogen atoms, which are from separate first-order PBE0 runs in our DFT code.", "CCSD(T)": "On restricted Hartree–Fock orbitals with a frozen core, in def2-TZVPP, plus MP2's change on going to def2-QZVPP. It isn't extrapolated to a complete basis. Transition metals' outer s and p shells, and the d shells of Ga to Br and In to I, are correlated in these valence bases with no counterpoise correction, which overbinds their saddles and complexes (by up to 26 kJ/mol, or 39%, in a few tests in MP2).", "thermal_terms": "Ideal gases at 1 bar, of rigid rotors with unscaled harmonic vibrations, each in one conformer. The entropy of modes under about 100 cm⁻¹ is damped by Grimme's formula. All the methods share these terms.", "rates": "Transition-state theory from the free reactants over each saddle, with Eckart's tunnelling. That is in series with their meeting, as hard spheres 5 Å across, and with the products' parting, by detailed balance with such a meeting (or for a single product, with its falling apart at kT/h). They're forward rates, in the limit of high pressure, with any complex in a steady state. An error of 10 kJ/mol changes one eightfold at 300 °C. The shared entropies' error can be tenfold too, and isn't in the spread."}, "known_errors": ["Against measurements on small molecules, ωB97M-V missed three of our five marks. Its reaction enthalpies are off by 7 kJ/mol on average (8%) in 27 cases with no transition metal, which passed, and by 20 (24%) in 14 with one, which missed. Its 16 rates of abstraction are off threefold on average, which passed. Its 12 other rates are off twentyfold, and their changes between like cases by 106%, which missed. The worst are its only two of transition metals: Ti(NMe2)4 with NH3 is ten million times too slow, for no known reason, and Fe(CO)4 with H2, which changes spin, 20,000 times too fast. Its 20 activation energies are off by 7 kJ/mol (42%), which missed. In that order CCSD(T), which lacks that Ti case, is off by 6%, 16%, elevenfold, eightfold and 21%. Four more cases have no calculated rate. Nearly all the rates are of silanes and germanes, and none is of Mo, W, Ru, Rh or Ir, nor of an exchange between centres, a silylation, an addition to an oxo or a transfer of O.", "In 47 random cases with a rate, most of them small, a separate search from other random starts gave one over ten times higher in 1 (2%), by 300,000 times, and over ten times lower in 2.", "DFT refines only the potential's lowest saddle for a stage, unless that fails. "], "molecules": {"TaF5": {"spin": "singlet", "reacting_bonds": ["Ta–F 1.85 Å, order 1.07"], "charges_e": ["Ta +1.04"], "dipole_D": 0.01, "symmetry_number": 6}, "Zn(C2H5)2": {"spin": "singlet", "reacting_bonds": ["Zn–C 1.96 Å, order 0.97"], "charges_e": ["Zn +0.48"], "dipole_D": 0.13, "symmetry_number": 2}, "Ta(C2H5)F4": {"spin": "singlet", "reacting_bonds": ["Ta–C 2.12 Å, order 1.08"], "charges_e": ["Ta +0.92"], "dipole_D": 2.03, "symmetry_number": 1}, "Zn(C2H5)F": {"spin": "singlet", "reacting_bonds": ["Zn–F 1.76 Å, order 0.79"], "charges_e": ["Zn +0.56"], "dipole_D": 2.9, "symmetry_number": 1}}, "reaction_enthalpy_at_298_K_kJ_mol": {"ωB97M-V": 43.0, "PW6B95-D3(BJ)": 39.1, "PBE0-D3(BJ)": 41.6, "r²SCAN-D4": 45.7, "CCSD(T)": 48.7, "range": "9.6 kJ/mol, 22% of their mean size", "signs": "agree"}, "of_which_zero_point_kJ_mol": 0.5, "reaction_entropy_at_298_K_J_mol_K": 7.5, "ωB97M-V_reaction_free_energy_at_1_bar_kJ_mol": {"100 °C": 40.0, "200 °C": 38.9, "300 °C": 37.8, "400 °C": 36.6}, "paths": [{"whole_spin": "singlet", "tries": 88, "path": "The lowest found. A lower one may exist.", "stages": [{"no_barrier": "On the potential the free reactants can fall together into the products' complex with no barrier. ωB97X-D3(BJ) single points at 23 places on that approach, from +2 to -82 kJ/mol over those molecules in their lowest spins, show none over 4 kJ/mol, though one between two of them wouldn't show, and that functional and basis tend to bind more than ωB97M-V does."}], "lowest_complexes_found": [{"what": "the products' complex", "enthalpy_over_the_free_reactants_at_298_K_kJ_mol": {"ωB97M-V": -74.5, "PW6B95-D3(BJ)": -75.7, "PBE0-D3(BJ)": -59.6, "r²SCAN-D4": -66.1, "range": "16.1 kJ/mol, 23% of their mean size", "signs": "agree"}, "entropy_at_298_K_J_mol_K": -163.0, "parting": ["Ta–F 2.06 Å, order 0.57", "Zn–C 4.28 Å, order 0.00"], "forming": ["Ta–C 2.14 Å, order 1.09", "Zn–F 2.05 Å, order 0.28"], "other_bonds_between_the_two": ["F–Zn 2.21 Å, order 0.18", "F–Zn 2.11 Å, order 0.24"], "charge_on_the_first_reactants_atoms_e": -0.26}, {"what": "the reactants' complex", "enthalpy_over_the_free_reactants_at_298_K_kJ_mol": {"ωB97M-V": -28.2, "PW6B95-D3(BJ)": -28.9, "PBE0-D3(BJ)": -20.1, "r²SCAN-D4": -26.9, "range": "8.8 kJ/mol, 34% of their mean size", "signs": "agree"}, "entropy_at_298_K_J_mol_K": -178.4, "parting": ["Ta–F 1.89 Å, order 0.97", "Zn–C 1.97 Å, order 0.93"], "forming": ["Ta–C 3.70 Å, order 0.00", "Zn–F 2.69 Å, order 0.04"], "other_bonds_between_the_two": ["Ta–C 2.82 Å, order 0.21"], "charge_on_the_first_reactants_atoms_e": -0.06}]}], "rates": {"no_saddle": "The methods enter only by the reaction's free energy, so their agreement says nothing of the rate's error.", "°C": [100, 200, 300, 400], "log10_rate_constant_cm3_per_molecule_and_s": {"ωB97M-V": [-15.2, -13.9, -13.0, -12.3], "PW6B95-D3(BJ)": [-14.7, -13.4, -12.6, -12.0], "PBE0-D3(BJ)": [-15.0, -13.7, -12.8, -12.2], "r²SCAN-D4": [-15.6, -14.2, -13.2, -12.5], "CCSD(T)": [-16.0, -14.5, -13.5, -12.8], "range": [1.3, 1.1, 0.9, 0.8]}, "ωB97M-V_log10_chance_per_collision": [-5.6, -4.3, -3.4, -2.8], "ωB97M-V_limited_at_300_°C_by": "the products' parting, so this is only a ceiling, and the need to line up can make the real rate far lower"}, "run_times": ["search over shapes, conformers and spins, with the learned potential OrbMol-v2, 4 runs (6 to 15 atoms): 17 to 30 s each on 4 vCPUs (AMD EPYC).", "ωB97X-D3(BJ) relaxations and vibrations, and single points in four functionals, in PySCF, 3 runs (6 to 15 atoms): 149 to 728 s each on 8 vCPUs (AMD EPYC).", "ωB97X-D3(BJ) relaxations and vibrations, and single points in four functionals, in PySCF (9 atoms): 162 s on 4 vCPUs (AMD EPYC).", "search for a reaction's path, with the learned potential OrbMol-v2 (21 atoms): 616 s on 16 vCPUs (AMD EPYC).", "ωB97X-D3(BJ) single points along a path, in PySCF (21 atoms): 549 s on 16 vCPUs (Intel Xeon).", "ωB97X-D3(BJ) relaxation of a complex, its vibrations, and single points in four functionals, in PySCF, 2 runs (21 atoms): 2,103 to 3,453 s each on 16 vCPUs (AMD EPYC).", "CCSD(T) in a triple-zeta basis, and MP2 in that and a quadruple-zeta one, in PySCF, 2 runs (6 to 9 atoms): 430 to 641 s each on 8 vCPUs (AMD EPYC).", "CCSD(T) in a triple-zeta basis, and MP2 in that and a quadruple-zeta one, in PySCF, 2 runs (12 to 15 atoms): 1,568 to 2,071 s each on 16 vCPUs (AMD EPYC, Intel Xeon)."]}